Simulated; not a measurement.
{"property": "energy of slip along a plane", "host": "HfN", "host_structure": "rock-salt", "slip": "slip by 1/2[1 -1 0] on (1 1 1)", "series": ["The slip by 1/2[1 -1 0] on (1 1 1) in rock-salt crystals", "Slip in rock-salt HfN"], "definition": "It's the generalised stacking-fault energy: the excess over the perfect crystal, for each unit of area, as the crystal above a plane slips on that below. Its highest value is the unstable fault energy, and isn't a dislocation's Peierls barrier. On the straight path the atoms and the cell relax only along the normal. Its second half mirrors its first. On the free path they also relax sideways, at right angles to the vector. No atom relaxes along the vector, and the plane keeps its smallest cell, so a lower route may exist.", "method": "r²SCAN, with plane waves and PAW, in a leaning periodic cell of 16 atoms with no vacuum, and one slip plane in its 21 Å. The learned potential PET-MAD mapped 121 shifts, up to 1.1 Å to either side of the straight path. Its lowest route gave the free path's starts. The plane waves faded out smoothly about a cutoff of 510 eV, with Gaussian smearing of 0.2 eV, and energies are taken to zero width. It was relaxed on 10×10×2 k-points, and its energy is on 18×18×2. The DFT code's search for lower electronic states ran on each final structure, and included magnetic ones. PBEsol, RPBE and LDA repeated the highest points as single points on r²SCAN's structures, at 480, 480 and 480 eV. The structures were scaled by 0.995 for PBEsol, 1.011 for RPBE and 0.988 for LDA, which brings the pure host to that functional's own volume. There is no spin–orbit coupling, and no vibration or temperature. Neighbours are listed out to 2.76 Å, or to 1.22 times the nearest one's distance if that is more.", "known_errors": "The energy of slip hasn't been checked against measurements. Cells half as long again moved six curves' tops by 0.3% on average. A search on a wider grid, with about four times the points, found no lower unbroken path for any of 20 curves drawn at random.", "geometry_r2SCAN": {"vector_in_the_printed_cells_ang": [1.6, -2.771, 0.0], "its_length_ang": 3.2, "gap_between_the_atomic_planes_ang": 1.306}, "straight_path": {"highest_energy_mJ_per_m2": {"r2SCAN": 1931, "PBEsol": 2224, "RPBE": 1731, "LDA": 2408}, "agreement": "The methods agree on the sign. They span 677, or 33% of their mean size.", "its_share_of_the_vector": 0.47, "steepest_slope_r2SCAN_GPa": 29.96, "curve_r2SCAN": {"share_of_the_vector": [0.083, 0.167, 0.25, 0.333, 0.417, 0.47, 0.5], "energy_mJ_per_m2": [380, 1151, 1685, 1886, 1928, 1931, 1931], "restoring_stress_GPa": [26.29, 27.13, 12.79, 3.52, 0.39, 0.01, 0.0], "expansion_along_the_normal_ang": [0.06, 0.16, 0.3, 0.39, 0.44, 0.46, 0.46], "shortest_distance_across_the_plane_ang": ["Hf–N 2.13", "Hf–N 2.10", "Hf–N 2.10", "Hf–N 2.10", "Hf–N 2.10", "Hf–N 2.10", "Hf–N 2.10"]}, "at_the_highest_point_r2SCAN": {"on_the_coarser_mesh_mJ_per_m2": 1912, "nearest_inequivalent_atoms": [{"element": "Hf", "height_ang": -3.51, "neighbours_ang": "3 N at 2.225, 3 N at 2.273", "bader_charge_e": 2.08}, {"element": "N", "height_ang": -2.27, "neighbours_ang": "3 Hf at 2.225, 3 Hf at 2.279", "bader_charge_e": -1.99}, {"element": "Hf", "height_ang": -0.94, "neighbours_ang": "1 N at 2.098, 3 N at 2.279", "bader_charge_e": 1.58}, {"element": "N", "height_ang": 0.94, "neighbours_ang": "1 Hf at 2.098, 3 Hf at 2.194", "bader_charge_e": -1.85}, {"element": "Hf", "height_ang": 2.12, "neighbours_ang": "3 N at 2.194, 3 N at 2.263", "bader_charge_e": 2.19}, {"element": "N", "height_ang": 3.43, "neighbours_ang": "6 Hf at 2.264", "bader_charge_e": -2.01}], "cell_ang": [[3.2, 0.0, 0.0], [1.6, 2.771, 0.0], [0.752, 0.545, 21.359]], "atoms_ang": ["N 3.200 1.848 0.690", "Hf 1.600 0.924 2.016", "N 4.800 2.771 3.305", "Hf 3.200 1.848 4.586", "N 1.600 0.924 5.931", "Hf 4.800 2.771 7.255", "N 3.200 1.848 8.495", "Hf 1.600 0.924 9.829", "N 2.352 1.469 11.711", "Hf 0.752 0.545 12.894", "N 3.952 2.393 14.201", "Hf 2.352 1.469 15.510", "N 0.752 0.545 16.829", "Hf 3.952 2.393 18.139", "N 2.352 1.469 19.435", "Hf 0.752 0.545 20.734"]}}, "free_path": {"highest_energy_mJ_per_m2": {"r2SCAN": 1434, "PBEsol": 1562, "RPBE": 1305, "LDA": 1657}, "agreement": "The methods agree on the sign. They span 352, or 24% of their mean size.", "its_share_of_the_vector": 0.73, "curve_r2SCAN": {"share_of_the_vector": [0.083, 0.167, 0.25, 0.333, 0.417, 0.5, 0.583, 0.667, 0.73, 0.75, 0.833, 0.917], "energy_mJ_per_m2": [368, 1051, 1416, 1346, 1047, 876, 1047, 1346, 1434, 1416, 1051, 368], "restoring_stress_GPa": [24.63, 22.2, 4.9, -8.56, -11.06, 0.0, 11.06, 8.56, -1.03, -4.9, -22.2, -24.63], "expansion_along_the_normal_ang": [0.06, 0.15, 0.24, 0.27, 0.26, 0.24, 0.26, 0.27, 0.26, 0.24, 0.15, 0.06], "move_to_the_side_ang": [0.03, 0.15, 0.4, 0.68, 0.86, 0.92, 0.86, 0.68, 0.47, 0.4, 0.15, 0.03], "shortest_distance_across_the_plane_ang": ["Hf–N 2.15", "Hf–N 2.16", "Hf–N 2.24", "Hf–N 2.23", "Hf–N 2.25", "Hf–N 2.37", "Hf–N 2.25", "Hf–N 2.23", "Hf–N 2.27", "Hf–N 2.24", "Hf–N 2.16", "Hf–N 2.15"]}, "at_the_highest_point_r2SCAN": {"on_the_coarser_mesh_mJ_per_m2": 1420, "nearest_inequivalent_atoms": [{"element": "Hf", "height_ang": -3.36, "neighbours_ang": "3 N at 2.225, 3 N at 2.281", "bader_charge_e": 2.06}, {"element": "N", "height_ang": -2.11, "neighbours_ang": "3 Hf at 2.225, 2 Hf at 2.258, 1 Hf at 2.282", "bader_charge_e": -2.02}, {"element": "Hf", "height_ang": -0.8, "neighbours_ang": "2 N at 2.258, 2 N at 2.268, 1 N at 2.282", "bader_charge_e": 1.79}, {"element": "N", "height_ang": 0.8, "neighbours_ang": "3 Hf at 2.261, 2 Hf at 2.268", "bader_charge_e": -1.9}, {"element": "Hf", "height_ang": 2.11, "neighbours_ang": "2 N at 2.244, 1 N at 2.252, 3 N at 2.261", "bader_charge_e": 2.08}, {"element": "N", "height_ang": 3.38, "neighbours_ang": "2 Hf at 2.244, 1 Hf at 2.252, 3 Hf at 2.258", "bader_charge_e": -2.03}], "cell_ang": [[3.2, 0.0, 0.0], [1.6, 2.771, 0.0], [1.574, 0.059, 21.158]], "atoms_ang": ["N 3.202 1.848 0.621", "Hf 1.602 0.925 1.949", "N 4.801 2.772 3.241", "Hf 3.199 1.847 4.517", "N 1.599 0.923 5.857", "Hf 4.802 2.773 7.194", "N 3.200 1.847 8.435", "Hf 1.583 0.914 9.747", "N 3.180 0.986 11.352", "Hf 1.581 0.063 12.655", "N 4.776 1.907 13.934", "Hf 3.176 0.984 15.232", "N 1.578 0.061 16.563", "Hf 4.776 1.908 17.877", "N 3.176 0.984 19.169", "Hf 1.576 0.060 20.466"]}}, "perfect_crystal_r2SCAN": {"space_group": "Fm-3m (225)", "unstrained_cell_to_which_the_indices_refer": {"a_ang": 4.526, "b_ang": 4.526, "c_ang": 4.526, "alpha": 90.0, "beta": 90.0, "gamma": 90.0}, "bulk_modulus_at_fixed_shape_and_sites_GPa": 282, "atoms": [{"element": "N", "neighbours_ang": "6 Hf at 2.263", "bader_charge_e": -2.02}, {"element": "Hf", "neighbours_ang": "6 N at 2.263", "bader_charge_e": 2.02}]}, "run_times": ["r²SCAN relaxation of the perfect crystal, in the DFT code (2 atoms): 21 s on 8 vCPUs (AMD EPYC).", "a search of paths of slip on the learned potential PET-MAD (10 atoms): 25 s on 16 vCPUs (Intel Xeon).", "r²SCAN single points of the perfect crystal, in the DFT code (16 atoms): 351 s on 8 vCPUs (AMD EPYC).", "r²SCAN relaxations and single points along a slip, in the DFT code, 5 runs (16 atoms): 384 to 6,139 s each on 16 vCPUs (AMD EPYC 9755, Intel Xeon).", "PBEsol search for the perfect crystal's volume, in the DFT code (2 atoms): 9 s on 8 vCPUs (AMD EPYC).", "PBEsol single points on r²SCAN's structures, in the DFT code (16 atoms): 427 s on 16 vCPUs (AMD EPYC 9755).", "RPBE search for the perfect crystal's volume, in the DFT code (2 atoms): 13 s on 8 vCPUs (AMD EPYC).", "RPBE single points on r²SCAN's structures, in the DFT code (16 atoms): 434 s on 16 vCPUs (Intel Xeon 6975P-C).", "LDA search for the perfect crystal's volume, in the DFT code (2 atoms): 7 s on 8 vCPUs (AMD EPYC).", "LDA single points on r²SCAN's structures, in the DFT code (16 atoms): 352 s on 16 vCPUs (AMD EPYC 9755)."]}